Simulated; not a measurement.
{"formula": "NaAcTiO4", "space_group": "P4/nmm", "property": "orbital make-up of the electronic states", "method": {"name": "r²SCAN, with Löwdin's projections of the states", "program": "our DFT code", "known_error": "In our tests on 61 crystals, our DFT code and VASP agreed within 0.05 eV on a centre and 1 point on a share nine times in ten, but another choice of orbitals often changes a share by 10 to 60% of itself, and typically moves a centre by 0.1 eV, or by 0.3 for an early metal's d and 0.7 for a metal's p."}, "notes": ["Our DFT code projects the states on free atoms' orbitals, made orthogonal by Löwdin's method, and our own script averages over energy, so counts and shares are approximate.", "A shell's centre is the mean energy of the middle 80% of its filled states, over all its element's atoms, and its marks are the means around their 10% and 90% points. Its count includes its share of the bonds, so a formally empty shell has one too.", "What a shell has below the lowest energy that is counted, as in the 2s bands of N, O and F, is left out, so its count can be short.", "Energies are from the valence-band top, and states are counted down to −12 eV. A shell may have gaps between its marks, so its centre is a mean and needn't be a level. Weight in a distant band can pull a mark far out, and the centre too.", "The shares of the highest filled and the lowest empty state are means over any states that are degenerate with them. Those within 0.3 eV can differ, since a flatter band nearby can outweigh that state.", "The rest of the states lies in shells that aren't named, such as most elements' outer s, or in no orbital, as between the atoms. Most metals' empty p shells aren't projected on, so their neighbours' counts and shares take in part of that weight.", "The d shell of Ac is wide enough to take in part of the neighbours' states, so its weight in the filled states can be too high.", "The f shell of Ac is empty in the free atom, so its count is mixed in from other states, and its weight in the filled states depends much on the projection.", "The values leave out spin–orbit coupling.", "The remaining notes are on the crystal's structure and ground state.", "The gap in r²SCAN is typically 20 to 30% too narrow, by our tests."], "structure": {"origin_choice": 2, "cell": {"a": 3.794, "c": 13.438}, "sites": [["Na", "2c", 0.25, 0.25, 0.0831], ["Ac", "2c", 0.25, 0.25, 0.3854], ["Ti", "2c", 0.25, 0.25, 0.7848], ["O", "2c", 0.25, 0.25, 0.5749], ["O", "2c", 0.25, 0.25, 0.9135], ["O", "4f", 0.75, 0.25, 0.2501]], "relaxed_in": "r²SCAN", "starting_structure": "a guess, made by putting other elements into another crystal's structure, and relaxing or resizing it with learned potentials"}, "values": {"filled_shells": {"Ac 6d": {"electrons_per_atom": 1.1, "centre_eV": -2.01, "lower_mark_eV": -3.7, "upper_mark_eV": -0.8}, "Ac 5f": {"electrons_per_atom": 0.4, "centre_eV": -1.56, "lower_mark_eV": -4.3, "upper_mark_eV": -0.3}, "Ti 3d": {"electrons_per_atom": 2.0, "centre_eV": -2.97, "lower_mark_eV": -3.9, "upper_mark_eV": -1.6}, "O 2p": {"electrons_per_atom": 4.9, "centre_eV": -1.88, "lower_mark_eV": -3.6, "upper_mark_eV": -0.5}}, "shares_within_0.3_eV_of_the_valence_band_top_percent": {"O 2p": 91, "Ac 5f": 3, "Ac 6d": 1, "Ti 3d": 1, "the rest": 5}, "shares_within_0.3_eV_of_the_conduction_band_bottom_percent": {"Ti 3d": 95, "O 2p": 3, "Ac 6d": 1, "Ac 5f": 1}, "shares_of_the_highest_filled_state_percent": {"O 2p": 94, "Ac 5f": 2, "the rest": 3}, "shares_of_the_lowest_empty_state_percent": {"Ti 3d": 98, "Ac 6d": 1, "Ac 5f": 1}}, "ground_state": {"method": "r²SCAN", "program": "our DFT code", "energy_above_hull_meV_per_atom": 5, "magnetic_order": "none"}, "run_times": {"this_property": ["Our DFT code, r²SCAN single point with density of states (14 atoms, 147 k-points, 1,125-point k-mesh for the density of states): 18 s on 16 vCPUs (Intel Xeon)."]}}